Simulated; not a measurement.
{"subject": "Diffusion of H as an interstitial along the (114)[1-10] symmetric tilt boundary of WSi2 (C11b)", "series": ["Interstitials diffusing along the (114)[1-10] symmetric tilt boundary of WSi2 (C11b), in which the moving element changes", "Diffusion of H as an interstitial along grain boundaries of WSi2 (C11b), in which the boundary changes"], "method": "Plane-wave PAW r²SCAN, at a cutoff of 510 eV, with no spin–orbit coupling, zero-point energy, tunnelling or entropy. The periodic cell has 144 sites and one defect, 9.1 Å from its images. Its size is fixed, as are the atoms at its second boundary, 12.0 Å away. The perfect crystal's cell has 81 sites, and meshes that are about as dense. The perfect crystal's lowest form was also relaxed in r²SCAN in a cell of 432 sites. That changes its lowest energy by -0.05 eV in r²SCAN, -0.03 eV in PBEsol and -0.03 eV in RPBE, and the segregation energies count from there. The perfect crystal's barriers are still the smaller cell's. A learned potential proposed the defect's forms and the hops between them, some of several atoms at once, within about 4.5 Å of the boundary. An optimiser of ours then relaxed on r²SCAN's forces the forms that might be lowest, and the forms and saddles of the lowest routes, aiming at 0.03 eV/Å, on 4 k-points and with a Gaussian smearing of 0.25 eV. Those runs had no spin. Hops in which atoms pass from site to site in a ring round the cell, or that take an antisite about half its width from the rest of the defect, were left out. Each relaxed hop was traced from end to end, in steps that move no atom by more than about 0.7 Å, so a short one may have no points but its ends and its top. No frequencies were calculated. Each energy is a single point on 29 k-points, with a search for lower electronic states, extrapolated from a smearing of 0.15 eV. There the program solves a few k-points and interpolates to the rest, and the search's trials take a coarser mesh. The other methods are such single points on r²SCAN's deciding structures, on 29 k-points, scaled to their own volume of WSi2: PBEsol (480 eV, lengths × 0.9988) and RPBE (480 eV, lengths × 1.011). Lengths, charges and moments are r²SCAN's. A route is a chain of hops that carries H on without end, at least partly along the named direction, and its migration barrier is its highest point over that defect's lowest form. Each migration barrier counts from the lowest state in its own cell, so where the boundary binds the mover it can have a higher one than the crystal and still carry more.", "known_errors": "In random cases without a gap, a second search, twice as hard and on another potential, changed the easiest direction's value by 0.03 eV on average (2% of the mean value), and by over 0.1 eV in 4 of 32, and the other direction's by 0.02 eV on average (1% of the mean value), and by over 0.1 eV in 3 of 32. In tests, mostly of metals' grain boundaries, a new search in a cell of about twice the area changed the easiest direction's value by 0.15 eV on average (8% of the mean value), and by over 0.1 eV in 7 of 12, and the other direction's by 0.13 eV on average (6% of the mean value), and by over 0.1 eV in 3 of 11. One ordered boundary or interface at 0 K isn't a real one, which is more disordered and has many routes. In MoSi2 and WSi2 a defect's energy can converge slowly with the cell's size. So a weak binding's sign may differ at a lower coverage. ", "lab_check": "Too few measurements could be compared to pass or fail our migration barriers in conducting compounds. The mean error of r²SCAN was 1.56 eV for 3 loosely measured activation energies of guests in films of TiN (205% of their size, with all of ours too high). Such measurements disagree widely, and a film may have open gaps between its grains.", "clean_boundary": {"method": "r²SCAN", "crystal": "C11b", "disorientation_deg": 81.48, "energy_J_m2": 2.038, "excess_volume_A": 0.17, "work_of_separation_J_m2": 3.56, "roomiest_hole_radius_A": 2.04, "roomiest_hole_radius_in_the_bulk_A": 1.74, "repeat_in_coincidence_cells": 1, "found_by": "A search of 1,028 trials on interatomic potentials, ranked by the learned PET-MAD, varied the grains' slide, the boundary's number of atoms and its repeat, at the crystal's composition. r²SCAN relaxed the lowest candidates, and this is the lowest of those that ended soundly, or the simplest that ties with it. Another form lies within 3% of its energy."}, "in_the_perfect_crystal": [{"defect": "H as an interstitial", "searched": {"PET-MAD": {"starts": 30, "forms": 3, "paths": 79}, "r²SCAN": {"forms": 1, "paths": 2, "further_tops_looked_at": 7}}, "forms": [{"form": "A", "H": {"neighbours_A": {"Si": [1.8, 1.8], "W": [1.85, 1.85]}, "next_atom_beyond_those_A": 2.38, "Voronoi_volume_A3": 7.7, "Bader_charge_e": -0.64}, "over_the_lowest_form_eV": {"r²SCAN": 0.0}}], "main_hops": [{"hop": 1, "between_forms": ["A", "A"], "atoms_that_move_A": [["H", 2.27]], "H_at_the_top": {"neighbours_A": {"Si": [1.62, 1.62], "W": [1.71]}, "next_atom_beyond_those_A": 2.47, "Voronoi_volume_A3": 8.3, "Bader_charge_e": -0.83}, "top_over_its_two_ends_eV": {"r²SCAN": [0.31, 0.31]}, "top_over_the_lowest_form_eV": {"r²SCAN": 0.31}}], "lowest_route_in_any_direction": {"hops_in_a_repeat": 2, "repeat_A": 3.21, "highest_hop": 1, "migration_barrier_eV": {"r²SCAN": 0.31, "PBEsol": 0.37, "RPBE": 0.31}}}], "at_the_boundary": [{"defect": "H as an interstitial", "searched": {"PET-MAD": {"starts": 169, "forms": 44, "paths": 432}, "r²SCAN": {"forms": 6, "paths": 7, "further_tops_looked_at": 16}}, "forms": [{"form": "A", "H": {"height_A": 0.29, "neighbours_A": {"W": [1.92, 1.95, 2.08]}, "next_atom_beyond_those_A": 2.29, "Voronoi_volume_A3": 9.5, "Bader_charge_e": -0.36}, "over_the_lowest_form_eV": {"r²SCAN": 0.0}}, {"form": "B", "H": {"height_A": 0.83, "neighbours_A": {"W": [1.82, 1.93], "Si": [2.02]}, "next_atom_beyond_those_A": 2.28, "Voronoi_volume_A3": 9.4, "Bader_charge_e": -0.33}, "over_the_lowest_form_eV": {"r²SCAN": 0.0}}, {"form": "C", "H": {"height_A": 3.0, "neighbours_A": {"Si": [1.7, 1.92], "W": [1.76]}, "next_atom_beyond_those_A": 2.36, "Voronoi_volume_A3": 9.3, "Bader_charge_e": -0.58}, "over_the_lowest_form_eV": {"r²SCAN": 0.55}}, {"form": "D", "H": {"height_A": 0.63, "neighbours_A": {"Si": [1.79, 1.81], "W": [1.87, 1.9]}, "next_atom_beyond_those_A": 2.57, "Voronoi_volume_A3": 9.6, "Bader_charge_e": -0.6}, "over_the_lowest_form_eV": {"r²SCAN": 0.62}}, {"form": "E", "H": {"height_A": 2.5, "neighbours_A": {"Si": [1.78, 1.81], "W": [1.84, 1.9]}, "next_atom_beyond_those_A": 2.44, "Voronoi_volume_A3": 8.0, "Bader_charge_e": -0.64}, "over_the_lowest_form_eV": {"r²SCAN": 0.75}}, {"form": "F", "H": {"height_A": 3.0, "neighbours_A": {"Si": [1.63, 1.67], "W": [1.74]}, "next_atom_beyond_those_A": 2.4, "Voronoi_volume_A3": 8.5, "Bader_charge_e": -0.76}, "over_the_lowest_form_eV": {"r²SCAN": 0.9}}], "main_hops": [{"hop": 1, "between_forms": ["A", "B"], "atoms_that_move_A": [["H", 2.81]], "H_at_the_top": {"height_A": 0.71, "neighbours_A": {"W": [1.71], "Si": [1.76, 1.89]}, "next_atom_beyond_those_A": 2.37, "Voronoi_volume_A3": 9.7, "Bader_charge_e": -0.5}, "top_over_its_two_ends_eV": {"r²SCAN": [0.52, 0.51]}, "top_over_the_lowest_form_eV": {"r²SCAN": 0.52}}, {"hop": 2, "between_forms": ["A", "D"], "atoms_that_move_A": [["H", 1.79]], "H_at_the_top": {"height_A": 0.54, "neighbours_A": {"Si": [1.71, 2.08], "W": [1.81, 1.83]}, "next_atom_beyond_those_A": 2.66, "Voronoi_volume_A3": 9.8, "Bader_charge_e": -0.59}, "top_over_its_two_ends_eV": {"r²SCAN": [0.65, 0.03]}, "top_over_the_lowest_form_eV": {"r²SCAN": 0.65}}, {"hop": 3, "between_forms": ["B", "D"], "atoms_that_move_A": [["H", 2.2]], "H_at_the_top": {"height_A": 0.48, "neighbours_A": {"Si": [1.7, 1.81], "W": [1.82]}, "next_atom_beyond_those_A": 2.2, "Voronoi_volume_A3": 9.6, "Bader_charge_e": -0.63}, "top_over_its_two_ends_eV": {"r²SCAN": [0.66, 0.04]}, "top_over_the_lowest_form_eV": {"r²SCAN": 0.66}}, {"hop": 4, "between_forms": ["B", "E"], "atoms_that_move_A": [["H", 3.25]], "H_at_the_top": {"height_A": 1.83, "neighbours_A": {"W": [1.7], "Si": [1.77, 1.79, 1.99]}, "next_atom_beyond_those_A": 2.65, "Voronoi_volume_A3": 8.3, "Bader_charge_e": -0.63}, "top_over_its_two_ends_eV": {"r²SCAN": [0.88, 0.13]}, "top_over_the_lowest_form_eV": {"r²SCAN": 0.88}}, {"hop": 5, "between_forms": ["F", "B"], "atoms_that_move_A": [["H", 2.59]], "H_at_the_top": {"height_A": 2.91, "neighbours_A": {"W": [1.72], "Si": [1.73, 1.76, 2.05]}, "next_atom_beyond_those_A": 2.47, "Voronoi_volume_A3": 8.0, "Bader_charge_e": -0.65}, "top_over_its_two_ends_eV": {"r²SCAN": [0.04, 0.93]}, "top_over_the_lowest_form_eV": {"r²SCAN": 0.94}}, {"hop": 6, "between_forms": ["E", "C"], "atoms_that_move_A": [["H", 2.16]], "H_at_the_top": {"height_A": 2.48, "neighbours_A": {"W": [1.74], "Si": [1.79, 1.8, 2.01]}, "next_atom_beyond_those_A": 2.38, "Voronoi_volume_A3": 8.2, "Bader_charge_e": -0.64}, "top_over_its_two_ends_eV": {"r²SCAN": [0.19, 0.39]}, "top_over_the_lowest_form_eV": {"r²SCAN": 0.94}}, {"hop": 7, "between_forms": ["F", "C"], "atoms_that_move_A": [["H", 1.16]], "H_at_the_top": {"height_A": 3.1, "neighbours_A": {"Si": [1.61, 1.65]}, "next_atom_beyond_those_A": 2.13, "Voronoi_volume_A3": 8.7, "Bader_charge_e": -0.68}, "top_over_its_two_ends_eV": {"r²SCAN": [0.19, 0.53]}, "top_over_the_lowest_form_eV": {"r²SCAN": 1.09}}], "lowest_route_along_[1-10]": {"hops_in_a_repeat": 3, "repeat_A": {"[1-10]": 4.54, "[22-1]": 0.0}, "highest_hop": 3, "migration_barrier_eV": {"r²SCAN": 0.66, "PBEsol": 0.77, "RPBE": 0.68}}, "lowest_route_along_[22-1]": {"hops_in_a_repeat": 4, "repeat_A": {"[1-10]": 2.27, "[22-1]": 5.99}, "highest_hop": 7, "migration_barrier_eV": {"r²SCAN": 1.09, "PBEsol": 1.13, "RPBE": 1.04}}}], "result": {"in the perfect crystal": {"migration_barrier_eV": {"r²SCAN": 0.31, "PBEsol": 0.37, "RPBE": 0.31}}, "along [1-10]": {"migration_barrier_eV": {"r²SCAN": 0.66, "PBEsol": 0.77, "RPBE": 0.68}}, "along [22-1]": {"migration_barrier_eV": {"r²SCAN": 1.09, "PBEsol": 1.13, "RPBE": 1.04}}, "segregation_energy_eV_negative_if_bound": {"r²SCAN": -0.99, "PBEsol": -1.01, "RPBE": -0.97}, "easiest_top_over_the_lowest_state_in_the_perfect_crystal_eV": {"r²SCAN": -0.33, "PBEsol": -0.24, "RPBE": -0.29}, "easiest_direction_less_the_perfect_crystal_eV": {"r²SCAN": 0.35, "PBEsol": 0.39, "RPBE": 0.37}, "agreement": "The methods agree on the sign. In r²SCAN, PBEsol and RPBE the migration barrier is higher along the boundary. They span 0.04 eV, or 10% of the largest.", "with_the_segregation_energy_counted": {"about": "That difference plus the segregation energy is the change in the activation energy of the flux that this defect carries, while it's dilute and in equilibrium with the perfect crystal. A strongly bound one soon fills its sites, and then gains less. Another defect may carry more.", "easiest_direction_less_the_perfect_crystal_eV": {"r²SCAN": -0.63, "PBEsol": -0.62, "RPBE": -0.6}, "agreement": "The methods agree on the sign. In r²SCAN, PBEsol and RPBE that flux has a lower activation energy along the boundary. They span 0.03 eV, or 5% of the largest."}, "log10_rates": {"about": "The common logarithm of (kT/h) exp(−E/kT), per second, with that migration barrier as E. The prefactor is assumed, and entropies and correlation are left out, so it may be off by a few powers of ten. It's for a defect that is already there.", "at_100_C": {"easiest direction": {"r²SCAN": 4.0, "PBEsol": 2.5, "RPBE": 3.7, "spread": 1.5}, "perfect crystal": {"r²SCAN": 8.7, "PBEsol": 7.9, "RPBE": 8.7, "spread": 0.8}}, "at_400_C": {"easiest direction": {"r²SCAN": 8.2, "PBEsol": 7.4, "RPBE": 8.1, "spread": 0.8}, "perfect crystal": {"r²SCAN": 10.8, "PBEsol": 10.4, "RPBE": 10.8, "spread": 0.4}}}}, "structures": {"of": "H as an interstitial, at the boundary, relaxed in r²SCAN", "cell_A": [[6.8128, -5.9878, 0.0], [6.8128, 5.9878, 0.0], [0.0, 0.0, 24.0096]], "boundary_at_z_A": 12.0, "symbols": "Si W Si Si Si Si W Si Si W Si Si Si Si W Si Si W Si Si Si Si W Si W Si Si W Si Si W Si Si W Si Si W Si Si W Si Si W Si Si W Si Si W Si Si W Si Si W Si Si W Si Si W Si Si W W Si Si W Si Si W Si Si W Si Si W Si Si W Si Si W Si Si W Si Si W Si Si W Si Si W Si Si W Si Si W Si Si W W Si Si W Si Si W Si Si W Si Si W Si Si W Si Si W Si Si W Si Si W Si Si W Si Si W Si Si W Si Si W Si Si W H", "lowest_form_A": [[0.85, 2.56, 0.21], [0.14, 4.98, 0.59], [2.73, 1.5, 1.09], [2.54, 4.21, 1.71], [1.9, 0.11, 22.13], [-0.33, 3.46, 22.42], [4.12, 0.9, 22.95], [2.28, 4.47, 23.36], [5.39, 2.56, 0.21], [4.68, 4.98, 0.59], [7.27, 1.5, 1.09], [7.08, 4.21, 1.71], [6.44, 0.11, 22.13], [4.22, 3.46, 22.42], [8.66, 0.9, 22.95], [6.82, 4.47, 23.36], [9.93, 2.56, 0.21], [9.22, 4.98, 0.59], [11.82, 1.5, 1.09], [11.62, 4.21, 1.71], [10.98, 0.11, 22.13], [8.76, 3.46, 22.42], [13.2, 0.9, 22.95], [11.36, 4.47, 23.36], [0.4, 0.75, 2.11], [0.3, 3.31, 2.59], [0.35, 5.89, 3.07], [2.6, 2.47, 3.57], [2.62, 5.05, 4.1], [0.34, 1.62, 4.55], [0.35, 4.18, 5.06], [2.62, 0.76, 5.56], [2.62, 3.33, 6.04], [-1.92, 5.91, 6.53], [0.35, 2.49, 7.06], [0.34, 5.07, 7.54], [2.62, 1.63, 8.02], [2.6, 4.22, 8.51], [0.36, 0.77, 8.97], [0.31, 3.34, 9.5], [0.38, 5.87, 10.12], [2.6, 2.52, 10.41], [-1.85, 5.1, 10.95], [-0.01, 1.51, 11.35], [1.42, 3.42, 12.22], [2.1, 1.0, 12.62], [-0.45, 4.49, 13.09], [-0.28, 1.78, 13.71], [1.88, 5.24, 14.12], [1.97, 2.68, 14.61], [1.92, 0.1, 15.08], [-0.34, 3.53, 15.58], [-0.35, 0.94, 16.11], [1.93, 4.37, 16.56], [1.92, 1.8, 17.07], [-0.34, 5.23, 17.57], [-0.34, 2.65, 18.05], [4.19, 0.08, 18.54], [1.92, 3.5, 19.07], [1.93, 0.92, 19.55], [-0.35, 4.36, 20.04], [-0.33, 1.76, 20.52], [1.91, 5.22, 20.98], [1.96, 2.64, 21.5], [4.94, 0.75, 2.11], [4.84, 3.31, 2.59], [4.89, 5.89, 3.07], [7.14, 2.47, 3.57], [7.16, 5.05, 4.1], [4.88, 1.62, 4.55], [4.89, 4.18, 5.06], [7.16, 0.76, 5.56], [7.16, 3.33, 6.04], [2.62, 5.91, 6.53], [4.89, 2.49, 7.05], [4.89, 5.07, 7.54], [7.16, 1.63, 8.03], [7.15, 4.22, 8.51], [4.91, 0.76, 8.97], [4.86, 3.35, 9.48], [4.93, 5.87, 10.13], [7.13, 2.54, 10.41], [2.71, 5.08, 10.94], [4.6, 1.58, 11.32], [6.01, 3.44, 12.25], [6.66, 1.02, 12.61], [4.09, 4.48, 13.09], [4.27, 1.8, 13.7], [6.41, 5.24, 14.13], [6.51, 2.68, 14.62], [6.46, 0.09, 15.09], [4.2, 3.52, 15.58], [4.19, 0.94, 16.1], [6.47, 4.37, 16.56], [6.46, 1.8, 17.07], [4.2, 5.23, 17.57], [4.2, 2.65, 18.05], [8.74, 0.08, 18.54], [6.47, 3.5, 19.07], [6.47, 0.92, 19.55], [4.19, 4.36, 20.03], [4.21, 1.76, 20.52], [6.45, 5.22, 20.98], [6.5, 2.64, 21.5], [9.48, 0.75, 2.11], [9.38, 3.31, 2.59], [9.43, 5.89, 3.07], [11.69, 2.47, 3.57], [11.7, 5.05, 4.1], [9.42, 1.62, 4.55], [9.43, 4.18, 5.06], [11.7, 0.76, 5.56], [11.7, 3.33, 6.04], [7.16, 5.91, 6.53], [9.43, 2.49, 7.06], [9.43, 5.06, 7.53], [11.7, 1.63, 8.03], [11.69, 4.22, 8.51], [9.45, 0.76, 8.97], [9.4, 3.34, 9.5], [9.45, 5.88, 10.08], [11.68, 2.52, 10.4], [7.26, 5.09, 10.94], [9.06, 1.49, 11.35], [10.48, 3.38, 12.19], [11.19, 1.0, 12.61], [8.59, 4.45, 13.11], [8.81, 1.77, 13.72], [10.95, 5.24, 14.1], [11.06, 2.68, 14.6], [11.0, 0.1, 15.08], [8.75, 3.52, 15.58], [8.74, 0.94, 16.11], [11.02, 4.36, 16.58], [11.0, 1.8, 17.07], [8.74, 5.23, 17.57], [8.74, 2.65, 18.05], [13.28, 0.08, 18.54], [11.01, 3.49, 19.07], [11.01, 0.92, 19.55], [8.74, 4.36, 20.04], [8.75, 1.76, 20.52], [10.99, 5.22, 20.98], [11.04, 2.64, 21.5], [-3.12, 5.7, 12.3]], "top_of_the_easiest_route_A": [[0.85, 2.56, 0.21], [0.14, 4.98, 0.59], [2.73, 1.5, 1.09], [2.54, 4.21, 1.71], [1.9, 0.11, 22.13], [-0.33, 3.46, 22.42], [4.12, 0.9, 22.95], [2.28, 4.47, 23.36], [5.39, 2.56, 0.21], [4.68, 4.98, 0.59], [7.27, 1.5, 1.09], [7.08, 4.21, 1.71], [6.44, 0.11, 22.13], [4.22, 3.46, 22.42], [8.66, 0.9, 22.95], [6.82, 4.47, 23.36], [9.93, 2.56, 0.21], [9.22, 4.98, 0.59], [11.82, 1.5, 1.09], [11.62, 4.21, 1.71], [10.98, 0.11, 22.13], [8.76, 3.46, 22.42], [13.2, 0.9, 22.95], [11.36, 4.47, 23.36], [0.39, 0.74, 2.11], [0.29, 3.3, 2.59], [0.35, 5.88, 3.07], [2.6, 2.46, 3.57], [2.61, 5.04, 4.1], [0.33, 1.61, 4.54], [0.34, 4.17, 5.06], [2.61, 0.75, 5.56], [2.61, 3.32, 6.03], [-1.93, 5.89, 6.53], [0.34, 2.48, 7.05], [0.34, 5.05, 7.54], [2.61, 1.61, 8.02], [2.59, 4.2, 8.5], [0.36, 0.74, 8.97], [0.3, 3.32, 9.49], [0.36, 5.83, 10.13], [2.59, 2.5, 10.4], [-1.88, 5.05, 10.94], [-0.01, 1.49, 11.36], [1.44, 3.4, 12.21], [2.12, 1.0, 12.6], [-0.34, 4.54, 13.15], [-0.3, 1.8, 13.7], [1.92, 5.26, 14.13], [1.97, 2.69, 14.61], [1.93, 0.12, 15.09], [-0.33, 3.54, 15.57], [-0.34, 0.95, 16.1], [1.94, 4.39, 16.56], [1.92, 1.82, 17.07], [-0.34, 5.24, 17.58], [-0.34, 2.66, 18.05], [4.2, 0.09, 18.54], [1.93, 3.5, 19.07], [1.93, 0.93, 19.55], [-0.34, 4.36, 20.04], [-0.33, 1.77, 20.52], [1.91, 5.22, 20.98], [1.96, 2.64, 21.5], [4.93, 0.74, 2.11], [4.84, 3.3, 2.59], [4.89, 5.88, 3.07], [7.14, 2.46, 3.57], [7.16, 5.04, 4.1], [4.87, 1.6, 4.55], [4.88, 4.17, 5.06], [7.15, 0.75, 5.56], [7.15, 3.32, 6.04], [2.61, 5.89, 6.52], [4.88, 2.48, 7.05], [4.88, 5.05, 7.54], [7.16, 1.61, 8.03], [7.13, 4.2, 8.51], [4.9, 0.76, 8.97], [4.84, 3.32, 9.48], [4.93, 5.86, 10.14], [7.1, 2.52, 10.41], [2.72, 5.04, 10.93], [4.53, 1.5, 11.34], [5.96, 3.44, 12.22], [6.6, 1.02, 12.64], [4.09, 4.5, 13.09], [4.27, 1.8, 13.7], [6.43, 5.26, 14.12], [6.51, 2.7, 14.62], [6.47, 0.12, 15.11], [4.21, 3.53, 15.58], [4.2, 0.95, 16.11], [6.48, 4.39, 16.56], [6.47, 1.82, 17.08], [4.2, 5.24, 17.57], [4.2, 2.66, 18.05], [8.74, 0.09, 18.54], [6.47, 3.5, 19.07], [6.47, 0.93, 19.55], [4.2, 4.36, 20.04], [4.21, 1.77, 20.52], [6.45, 5.22, 20.98], [6.5, 2.64, 21.5], [9.48, 0.74, 2.11], [9.38, 3.3, 2.59], [9.43, 5.88, 3.07], [11.68, 2.46, 3.57], [11.7, 5.04, 4.1], [9.42, 1.6, 4.54], [9.43, 4.17, 5.06], [11.69, 0.74, 5.56], [11.69, 3.32, 6.04], [7.15, 5.89, 6.53], [9.42, 2.46, 7.05], [9.42, 5.05, 7.54], [11.7, 1.61, 8.02], [11.68, 4.2, 8.51], [9.45, 0.74, 8.97], [9.38, 3.31, 9.51], [9.45, 5.86, 10.12], [11.69, 2.48, 10.39], [7.25, 5.07, 10.94], [8.96, 1.38, 11.35], [10.23, 3.33, 12.0], [11.15, 1.02, 12.61], [8.63, 4.5, 13.14], [8.79, 1.79, 13.72], [10.98, 5.27, 14.14], [11.03, 2.71, 14.58], [11.02, 0.12, 15.09], [8.75, 3.54, 15.58], [8.75, 0.95, 16.11], [11.02, 4.38, 16.56], [11.01, 1.82, 17.07], [8.74, 5.24, 17.57], [8.74, 2.66, 18.06], [13.28, 0.09, 18.54], [11.01, 3.5, 19.07], [11.02, 0.93, 19.55], [8.74, 4.36, 20.04], [8.75, 1.77, 20.52], [10.99, 5.22, 20.98], [11.05, 2.64, 21.5], [-1.83, 4.09, 12.48]]}, "run_times": ["search for forms and paths on the learned potential PET-MAD (145 atoms): 5,167 s on 16 vCPUs (AMD EPYC).", "r²SCAN relaxations of forms, paths and saddles in the DFT code, 27 runs (82 to 145 atoms): 90 to 2,730 s each on 8 vCPUs (AMD EPYC, Intel Xeon).", "search for forms and paths on the learned potential PET-MAD, 12 runs (82 to 145 atoms): 4 to 557 s each on 8 vCPUs (AMD EPYC, Intel Xeon).", "r²SCAN single point, with a search for lower electronic states, in the DFT code, 15 runs (145 to 433 atoms): 27 to 78 s each on one H100.", "PBEsol stresses of the perfect crystal, for its lattice, in the DFT code (3 atoms): 22 s on 16 vCPUs (AMD EPYC).", "PBEsol single point, with a search for lower electronic states, in the DFT code, 7 runs (145 to 433 atoms): 18 to 39 s each on one H100.", "RPBE stresses of the perfect crystal, for its lattice, in the DFT code (3 atoms): 25 s on 16 vCPUs (AMD EPYC).", "RPBE single point, with a search for lower electronic states, in the DFT code, 7 runs (145 to 433 atoms): 20 to 43 s each on one H100.", "r²SCAN single point, with a search for lower electronic states, in the DFT code (144 atoms): 375 s on 16 vCPUs (Intel Xeon).", "PBEsol single point, with a search for lower electronic states, in the DFT code (144 atoms): 359 s on 16 vCPUs (AMD EPYC).", "RPBE single point, with a search for lower electronic states, in the DFT code (144 atoms): 199 s on 16 vCPUs (AMD EPYC).", "r²SCAN single point, with a search for lower electronic states, in the DFT code, 4 runs (81 to 82 atoms): 246 to 938 s each on 8 vCPUs (AMD EPYC, Intel Xeon).", "PBEsol single point, with a search for lower electronic states, in the DFT code, 4 runs (81 to 82 atoms): 121 to 392 s each on 8 vCPUs (AMD EPYC, Intel Xeon).", "RPBE single point, with a search for lower electronic states, in the DFT code, 4 runs (81 to 82 atoms): 132 to 433 s each on 8 vCPUs (AMD EPYC, Intel Xeon).", "r²SCAN relaxation (82 atoms): 124 s on 8 vCPUs (Intel Xeon).", "r²SCAN relaxation (433 atoms): 22 s on one H100."]}